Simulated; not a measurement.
{"formula": "Ba2MgAg", "space_group": "Cmcm", "property": "orbital make-up of the electronic states", "method": {"name": "r²SCAN, with Löwdin's projections of the states", "program": "our DFT code", "known_error": "In our tests on 61 crystals, our DFT code and VASP agreed within 0.05 eV on a centre and 1 point on a share nine times in ten, but another choice of orbitals often changes a share by 10 to 60% of itself, and typically moves a centre by 0.1 eV, or by 0.3 for an early metal's d and 0.7 for a metal's p."}, "notes": ["Our DFT code projects the states on free atoms' orbitals, made orthogonal by Löwdin's method, and our own script averages over energy, so counts and shares are approximate.", "A shell's centre is the mean energy of the middle 80% of its filled states, over all its element's atoms, and its marks are the means around their 10% and 90% points. Its count includes its share of the bonds, so a formally empty shell has one too.", "Energies are from the Fermi level, and states are counted down to −12 eV, or −17 for Ba 5p. A shell may have gaps between its marks, so its centre is a mean and needn't be a level. Weight in a distant band can pull a mark far out, and the centre too.", "Densities of states are of both spins, and are converged to about 5%, except beside narrow peaks and in dips. Those at the Fermi level are averaged over about 0.1 eV, so beside a steep edge they take in its tail.", "The rest of the states lies in shells that aren't named, such as most elements' outer s, or in no orbital, as between the atoms. Most metals' empty p shells aren't projected on, so their neighbours' counts and shares take in part of that weight.", "The empty d shell of Ba is projected on for the shares, and not for the counts.", "The d shell of Ba is wide enough to take in part of the neighbours' states, so its weight at the Fermi level can be too high.", "These states are calculated without spin–orbit coupling, which would split Ba 5p."], "values": {"filled_shells": {"Ba 5p": {"electrons_per_atom": 6.0, "centre_eV": -14.48, "lower_mark_eV": -14.8, "upper_mark_eV": -14.2}, "Ag 4d": {"electrons_per_atom": 9.9, "centre_eV": -4.81, "lower_mark_eV": -5.0, "upper_mark_eV": -4.7}}, "states_at_the_fermi_level_per_eV_per_atom": 1.02, "mean_states_per_eV_per_atom_in_ranges_from_the_fermi_level": {"−1.5 to 0 eV": 0.58, "−0.3 to 0 eV": 0.97, "0 to 0.3 eV": 1.0, "0 to 1.5 eV": 1.08}, "shares_at_the_fermi_level_percent": {"Ba 5d": 70, "Ag 4d": 1, "the rest": 29}, "states_at_the_fermi_level_per_eV_per_atom_of_its_element": {"Ba 5d": 1.42, "Ag 4d": 0.04}}, "structure": {"cell": {"a": 10.569, "b": 8.36, "c": 6.658}, "sites": [["Ba", "8g", 0.179, 0.358, 0.25], ["Mg", "4a", 0, 0, 0], ["Ag", "4c", 0, 0.72, 0.25]], "relaxed_in": "r²SCAN", "starting_structure": "a guess, made by putting other elements into another crystal's structure, and relaxing or resizing it with learned potentials"}, "ground_state": {"method": "r²SCAN", "program": "our DFT code", "energy_above_hull_meV_per_atom": 41, "magnetic_order": "none"}, "notes_on_the_results": {"notes": ["Within 1.5 eV of the Fermi level the density of states, per eV and atom and averaged over about 0.1 eV, is highest (1.44) at the upper end of that range. Within 1.5 eV of the Fermi level it is lowest (0.28) at −0.95 eV."]}, "run_times": {"this_property": ["Our DFT code, r²SCAN single point with density of states, 2 runs (8 atoms, 6×6×6 k-mesh, 10×10×10 k-mesh for the density of states): 25 to 28 s each on 16 vCPUs (AMD EPYC).", "Of these, the runs added for the analysis of the shells (methods run: r²SCAN) used 6.7 vCPU-minutes.", "Of these, the runs added for the analysis of the Fermi level (methods run: r²SCAN) used 7.5 vCPU-minutes.", "A calculation may also rest on runs that weren't added for it."]}}